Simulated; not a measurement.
{"formula": "Ba2Te3O8", "space_group": "C2/c", "property": "dielectric response", "method": {"name": "r²SCAN perturbation theory for the field, and r²SCAN+rVV10 finite displacements for the vibrations, at 0 K", "program": "dft", "known_error": "In our tests against measurements, in r²SCAN, electronic permittivities of main-group and closed-shell compounds were typically 4% too high (65 crystals), and static ones under 20 were 4% off (85, mostly measured at room temperature)."}, "notes": ["The indices and the reflectance, at normal incidence, hold well below the gap and above the vibrations, and the polarisability is by Clausius and Mossotti's relation. A single permittivity is a mean over directions, and the single index and the reflectance follow from the mean electronic permittivity. The principal indices are listed lowest first, and the birefringence is their spread.", "Tensors have x along a and y in the plane of a and b, and a Born tensor is that of the atom at its site's listed position, with a row for each direction of the field. An element's sites are numbered in the structure's order.", "The listed frequencies are harmonic, at Γ and transverse, with each degenerate set given once. Stability away from Γ wasn't calculated.", "The values leave out spin–orbit coupling.", "The remaining notes are on the crystal's structure and ground state.", "The gap in r²SCAN+rVV10 is typically 20 to 30% too narrow, by our tests."], "values": {"static_permittivity": 6.74, "electronic_permittivity": 2.78, "ionic_permittivity": 3.96, "refractive_index": 1.67, "principal_refractive_indices": [1.584, 1.641, 1.772], "birefringence": 0.187, "reflectance_below_the_gap": 0.063, "electronic_polarisability_Å3_per_formula_unit": 28.0, "static_permittivity_tensor": [[8.22, 0, -1.4], [0, 4.8, 0], [-1.4, 0, 7.2]], "electronic_permittivity_tensor": [[2.93, 0, -0.22], [0, 2.51, 0], [-0.22, 0, 2.9]], "born_charges_e": [{"site": "Ba", "mean": 2.66, "tensor": [[2.7, 0.49, -0.02], [0.21, 2.57, 0.15], [0.18, -0.18, 2.71]]}, {"site": "Te1", "mean": 3.13, "tensor": [[4.45, 0, -1.29], [0, 1.4, 0], [-1.29, 0, 3.55]]}, {"site": "Te2", "mean": 2.75, "tensor": [[2.82, 0.57, -0.73], [0.08, 2.41, 0.38], [-0.77, 0.09, 3.02]]}, {"site": "O1", "mean": -1.67, "tensor": [[-2.18, -0.25, 0.05], [-0.21, -0.81, -0.19], [-0.1, -0.76, -2.0]]}, {"site": "O2", "mean": -1.92, "tensor": [[-2.43, 0.67, 1.2], [-0.11, -1.37, -0.48], [0.77, -0.74, -1.95]]}, {"site": "O3", "mean": -1.65, "tensor": [[-1.23, -0.67, -0.29], [-0.83, -2.07, -0.65], [-0.4, -0.25, -1.66]]}, {"site": "O4", "mean": -1.74, "tensor": [[-1.91, -0.71, 0.44], [-0.6, -1.43, -0.02], [0.98, 0.38, -1.89]]}], "infrared_active_frequencies_cm-1": [39, 67, 71, 73, 87, 87, 99, 107, 120, 122, 132, 139, 144, 144, 168, 185, 203, 249, 268, 287, 302, 308, 326, 326, 367, 370, 464, 475, 559, 613, 702, 726, 730, 757, 758, 761], "permittivity_that_each_adds": [0.02, 0.01, 0.01, 0.04, 0.49, 0.05, 0.25, 0.13, 0.0, 0.29, 0.15, 0.18, 0.07, 0.02, 0.16, 0.01, 0.0, 0.77, 0.11, 0.02, 0.04, 0.34, 0.0, 0.18, 0.11, 0.0, 0.06, 0.03, 0.15, 0.04, 0.1, 0.03, 0.04, 0.04, 0.02, 0.01], "other_optical_frequencies_cm-1": [23, 27, 31, 63, 70, 74, 80, 81, 82, 106, 108, 112, 123, 127, 136, 145, 158, 166, 185, 202, 267, 268, 285, 308, 316, 318, 335, 367, 372, 464, 474, 575, 609, 712, 715, 740, 760, 772, 775], "highest_polar_longitudinal_frequency_cm-1": 783}, "structure": {"cell": {"a": 14.74, "b": 6.309, "c": 13.724, "beta": 98.93}, "sites": [["Ba", "8f", 0.2248, 0.1301, 0.3528], ["Te", "4e", 0, 0.8442, 0.25], ["Te", "8f", 0.1183, 0.0955, 0.084], ["O", "8f", 0.0522, 0.0245, 0.3496], ["O", "8f", 0.1219, 0.1225, 0.6843], ["O", "8f", 0.1738, 0.3016, 0.1693], ["O", "8f", 0.2202, 0.021, 0.5394]], "relaxed_in": "r²SCAN+rVV10", "starting_structure": "a guess, made by putting other elements into another crystal's structure, and relaxing or resizing it with learned potentials"}, "ground_state": {"method": "r²SCAN+rVV10", "program": "dft", "energy_above_hull_meV_per_atom": 96, "magnetic_order": "none"}, "notes_on_the_results": {"notes": ["Of the 3.96 that the ions add to the mean permittivity, 0.77 comes from the vibration at 249 cm⁻¹ (kinetic energy 87% O), 0.49 from that at 87 cm⁻¹ (73% O, 15% Ba and 12% Te) and 0.34 from that at 308 cm⁻¹ (86% O and 14% Te). The polar vibrations' mean frequency, weighted by what each adds and taken over inverse squares, is 148 cm⁻¹. That leaves out those under 87 cm⁻¹, which together add only 0.07.", "The lowest optical vibration's kinetic energy is 52% Te, 33% Ba and 15% O, and the highest one's 90% O.", "The structure's symmetry forbids piezoelectricity."]}, "run_times": {"this_property": ["r²SCAN+rVV10 finite-difference Γ-point phonons with their ground state (26 atoms, 16 k-points): 2.8 min on 16 vCPUs (AMD EPYC).", "r²SCAN DFPT permittivity and Born charges with their ground state (26 atoms, 16 k-points, further k-points of its own for the field's response): 28 s on 16 vCPUs (Intel Xeon).", "Together these used 53 vCPU-minutes."]}}